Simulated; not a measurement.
{"series": "Selective deposition: each precursor on a layer of OctPO₃H₂ [octylphosphonic acid] on methylated amorphous SiO₂ (a model of SiOCH), with 2.8 Si–CH₃ and 1.4 OH per nm²", "what_changes": "the precursor", "about": "These values are gathered from the members' own records, and the series may have further members that aren't given here. A pair of members is compared in the methods that have both. The methods disagree on it if two put it in opposite orders, each by more than any stated margin, and it's otherwise too close to tell if one is within that margin. Signs are counted likewise. A percentage is null where the mean size is within the margin. Agreement between methods doesn't show that they're right.", "quantities": [{"quantity": "the whole precursor's adsorption energy on the full layer, in eV", "methods_and_checks": ["Plane-wave PAW DFT on slabs in the DFT code. Learned potentials proposed the structures, r²SCAN+rVV10 converged them, and any other method is a single point on those. Energies have no zero-point terms. Each member has the fastest of its searched reactions, by transition-state theory at 250 °C and 10 Pa, so the sort can change along the series. A product can fall back until its by-product leaves, or until a further step uses it up, which is assumed to take a second. An H atom that splits off an arriving molecule on a metal is assumed not to return. The layer is one packing in a small periodic cell, on an ideal slab, and a missing molecule repeats in every cell. A real layer has a range of gaps, and boundaries and dirt, and can spread aside to make room. A co-reactant can also change it, as by hydrolysing a silane's remaining ligands. So these numbers don't say whether a real film grows. No barrier in a layer has been checked against a measurement. Forty cases on layers were searched again, from another seed and with twice the effort. In r²SCAN+rVV10, 76 bound states moved by 0.06 eV on average (5% of the binding), and three were lower by 0.2 to 0.9 eV. 126 reactions' tops moved by 0.15 eV (13% of their mean distance from the gas's level): 12 were lower by 0.2 to 1.3 eV, and 14 higher by 0.2 to 1.0. So the fastest rate at 250 °C moved over a hundredfold on 17 of 75 faces. Both searches share their potentials and their rules for sites, and can miss the same path. These are calculated steps on ideal slabs, and no forecast of whether or where a film grows, even where the methods agree. A rule that we built on such steps called 22 of 50 published cases of selective deposition rightly (44%), where always saying “no selectivity” gets 25."], "members": [{"member": "Ru(EtCp)₂ [bis(ethylcyclopentadienyl)ruthenium]", "r²SCAN+rVV10": -0.89, "rev-vdW-DF2": -0.82, "optB88-vdW": -1.2, "HSE06-D3(BJ)": -1.01, "ωB97M-V": -1.03}, {"member": "Ru(tmm)(CO)₃ [tricarbonyl(trimethylenemethane)ruthenium]", "r²SCAN+rVV10": -0.64, "rev-vdW-DF2": -0.57, "optB88-vdW": -0.88, "HSE06-D3(BJ)": -0.72, "ωB97M-V": -0.7}, {"member": "RuO₄ [ruthenium tetroxide]", "r²SCAN+rVV10": -0.51, "rev-vdW-DF2": -0.29, "optB88-vdW": -0.49, "HSE06-D3(BJ)": -0.49, "ωB97M-V": -0.49}], "agreement": {"margin": 0.1, "all methods": {"on_each_member's_sign": {"agree": 3, "disagree": 0}, "on_each_pair's_order": {"agree": 3, "disagree": 0}}, "rev-vdW-DF2 against r²SCAN+rVV10": {"on_each_member's_sign": {"agree": 3, "disagree": 0}, "on_each_pair's_order": {"agree": 3, "disagree": 0}, "mean_difference": 0.12, "mean_absolute_difference_as_percent_of_the_mean_size": 17.6, "mean_absolute_difference_in_changes_between_members_as_percent_of_their_mean_size": 39.5}, "optB88-vdW against r²SCAN+rVV10": {"on_each_member's_sign": {"agree": 3, "disagree": 0}, "on_each_pair's_order": {"agree": 3, "disagree": 0}, "mean_difference": -0.177, "mean_absolute_difference_as_percent_of_the_mean_size": 27.9, "mean_absolute_difference_in_changes_between_members_as_percent_of_their_mean_size": 86.8}, "HSE06-D3(BJ) against r²SCAN+rVV10": {"on_each_member's_sign": {"agree": 3, "disagree": 0}, "on_each_pair's_order": {"agree": 3, "disagree": 0}, "mean_difference": -0.06, "mean_absolute_difference_as_percent_of_the_mean_size": 10.8, "mean_absolute_difference_in_changes_between_members_as_percent_of_their_mean_size": 36.8}, "ωB97M-V against r²SCAN+rVV10": {"on_each_member's_sign": {"agree": 3, "disagree": 0}, "on_each_pair's_order": {"agree": 3, "disagree": 0}, "mean_difference": -0.06, "mean_absolute_difference_as_percent_of_the_mean_size": 10.8, "mean_absolute_difference_in_changes_between_members_as_percent_of_their_mean_size": 42.1}}}, {"quantity": "the energy of the fastest reaction's top on the full layer, from the reactants, in eV", "methods_and_checks": ["Plane-wave PAW DFT on slabs in the DFT code. Learned potentials proposed the structures, r²SCAN+rVV10 converged them, and any other method is a single point on those. Energies have no zero-point terms. Each member has the fastest of its searched reactions, by transition-state theory at 250 °C and 10 Pa, so the sort can change along the series. A product can fall back until its by-product leaves, or until a further step uses it up, which is assumed to take a second. An H atom that splits off an arriving molecule on a metal is assumed not to return. The layer is one packing in a small periodic cell, on an ideal slab, and a missing molecule repeats in every cell. A real layer has a range of gaps, and boundaries and dirt, and can spread aside to make room. A co-reactant can also change it, as by hydrolysing a silane's remaining ligands. So these numbers don't say whether a real film grows. No barrier in a layer has been checked against a measurement. Forty cases on layers were searched again, from another seed and with twice the effort. In r²SCAN+rVV10, 76 bound states moved by 0.06 eV on average (5% of the binding), and three were lower by 0.2 to 0.9 eV. 126 reactions' tops moved by 0.15 eV (13% of their mean distance from the gas's level): 12 were lower by 0.2 to 1.3 eV, and 14 higher by 0.2 to 1.0. So the fastest rate at 250 °C moved over a hundredfold on 17 of 75 faces. Both searches share their potentials and their rules for sites, and can miss the same path. These are calculated steps on ideal slabs, and no forecast of whether or where a film grows, even where the methods agree. A rule that we built on such steps called 22 of 50 published cases of selective deposition rightly (44%), where always saying “no selectivity” gets 25."], "members": [{"member": "Ru(EtCp)₂ [bis(ethylcyclopentadienyl)ruthenium]", "note": "[C₈H₁₇O₃P]H* + Ru(EtCp)₂ → [C₈H₁₇O₃P]Ru(EtCp)* + EtCpH, where the inhibitor's group is in square brackets.", "r²SCAN+rVV10": 1.2, "rev-vdW-DF2": 1.19, "optB88-vdW": 0.86, "HSE06-D3(BJ)": 1.34, "ωB97M-V": 1.54}, {"member": "Ru(tmm)(CO)₃ [tricarbonyl(trimethylenemethane)ruthenium]", "note": "[C₈H₁₈O₃P]* + Ru(tmm)(CO)₃ → [C₈H₁₈O₃P]Ru(tmm)(CO)₂* + CO, where the inhibitor's group is in square brackets.", "r²SCAN+rVV10": 1.35, "rev-vdW-DF2": 1.38, "optB88-vdW": 1.16, "HSE06-D3(BJ)": 1.32, "ωB97M-V": 1.16}, {"member": "RuO₄ [ruthenium tetroxide]", "note": "[C₈H₁₇O₃P]H* + RuO₄ → [C₈H₁₇O₃P]ORuO₂(OH)*, where the inhibitor's group is in square brackets.", "r²SCAN+rVV10": 0.59, "rev-vdW-DF2": 0.57, "optB88-vdW": 0.53, "HSE06-D3(BJ)": 0.53, "ωB97M-V": 0.69}], "agreement": {"margin": 0.1, "all methods": {"on_each_member's_sign": {"agree": 3, "disagree": 0}, "on_each_pair's_order": {"agree": 2, "disagree": 1}}, "rev-vdW-DF2 against r²SCAN+rVV10": {"on_each_member's_sign": {"agree": 3, "disagree": 0}, "on_each_pair's_order": {"agree": 3, "disagree": 0}, "mean_difference": 0.0, "mean_absolute_difference_as_percent_of_the_mean_size": 1.9, "mean_absolute_difference_in_changes_between_members_as_percent_of_their_mean_size": 6.6}, "optB88-vdW against r²SCAN+rVV10": {"on_each_member's_sign": {"agree": 3, "disagree": 0}, "on_each_pair's_order": {"agree": 3, "disagree": 0}, "mean_difference": -0.197, "mean_absolute_difference_as_percent_of_the_mean_size": 18.8, "mean_absolute_difference_in_changes_between_members_as_percent_of_their_mean_size": 36.8}, "HSE06-D3(BJ) against r²SCAN+rVV10": {"on_each_member's_sign": {"agree": 3, "disagree": 0}, "on_each_pair's_order": {"agree": 2, "disagree": 0, "too_close_to_tell": 1}, "mean_difference": 0.0167, "mean_absolute_difference_as_percent_of_the_mean_size": 7.3, "mean_absolute_difference_in_changes_between_members_as_percent_of_their_mean_size": 26.3}, "ωB97M-V against r²SCAN+rVV10": {"on_each_member's_sign": {"agree": 3, "disagree": 0}, "on_each_pair's_order": {"agree": 2, "disagree": 1}, "mean_difference": 0.0833, "mean_absolute_difference_as_percent_of_the_mean_size": 20.1, "mean_absolute_difference_in_changes_between_members_as_percent_of_their_mean_size": 69.7}}}]}